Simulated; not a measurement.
{"series": "O replaced by 2 Br, on bare hexagonal La₂O₃(0001)", "what_changes": "the coverage", "about": "These values are gathered from the members' own records, and the series may have further members that aren't given here. A pair of members is compared in the methods that have both. The methods disagree on it if two put it in opposite orders, each by more than any stated margin, and it's otherwise too close to tell if one is within that margin. Signs are counted likewise. A percentage is null where the mean size is within the margin. Agreement between methods doesn't show that they're right.", "quantities": [{"quantity": "the mean energy of O(surface) + 2 HBr(g) → 2 Br(surface) + H₂O(g), in eV", "methods_and_checks": ["r²SCAN+rVV10, on the lowest structures that a search on learned potentials and DFT's relaxations found. A mean or a change counts from the starting surface. RPBE, rev-vdW-DF2 and HSE06 are single points on the r²SCAN+rVV10 structures and lattice, and of those only rev-vdW-DF2 has dispersion. The cell keeps the untreated lattice, so a modified layer can be strained. Energies have no zero-point, thermal or spin–orbit terms, and none is a barrier. These values haven't been checked against measurements."], "members": [{"member": "0.8 per nm², or 1/9 for each (1×1) cell of the unreconstructed face", "note": "The added atoms lie on the surface, and break none of its back bonds. New bonds among the surface's own atoms: 2 La–O.", "r²SCAN+rVV10": -2.85, "RPBE": -1.82, "rev-vdW-DF2": -2.42, "HSE06": -2.67}, {"member": "1.7 per nm², or 2/9 for each (1×1) cell of the unreconstructed face", "note": "The added atoms lie on the surface, and break none of its back bonds. New bonds among the surface's own atoms: 3 La–O.", "r²SCAN+rVV10": -2.85, "RPBE": -1.91, "rev-vdW-DF2": -2.45, "HSE06": -2.69}, {"member": "3.3 per nm², or 4/9 for each (1×1) cell of the unreconstructed face", "note": "Back bonds broken in the cell, besides those of the atoms that were exchanged: 22. Added atoms that lie beneath a neighbour: 0. Atoms other than H, N, O, S and halogens that lie over 1.2 Å from the starting places that they best match: 9 La (up to 2.4 Å). With so many moved, another matching of the atoms could give far fewer broken and new bonds. New bonds among the surface's own atoms: 8 La–O.", "r²SCAN+rVV10": -3.06, "RPBE": -2.35, "rev-vdW-DF2": -2.74, "HSE06": -3.04}, {"member": "5.8 per nm², or 7/9 for each (1×1) cell of the unreconstructed face", "note": "Back bonds broken in the cell, besides those of the atoms that were exchanged: 15. Added atoms that lie beneath a neighbour: 9. Atoms other than H, N, O, S and halogens that lie over 1.2 Å from the starting places that they best match: 9 La (up to 5.0 Å; 6 lifted by over 1.5 Å, and at most 4.5). With so many moved, another matching of the atoms could give far fewer broken and new bonds. New bonds among the surface's own atoms: 6 La–O.", "r²SCAN+rVV10": -3.03, "RPBE": -2.38, "rev-vdW-DF2": -2.69, "HSE06": -2.97}], "agreement": {"margin": 0.03, "all methods": {"on_each_member's_sign": {"agree": 4, "disagree": 0}, "on_each_pair's_order": {"agree": 4, "disagree": 0, "too_close_to_tell": 2}}, "RPBE against r²SCAN+rVV10": {"on_each_member's_sign": {"agree": 4, "disagree": 0}, "on_each_pair's_order": {"agree": 4, "disagree": 0, "too_close_to_tell": 2}, "mean_difference": 0.833, "mean_absolute_difference_as_percent_of_the_mean_size": 28.2, "mean_absolute_difference_in_changes_between_members_as_percent_of_their_mean_size": 169.1}, "rev-vdW-DF2 against r²SCAN+rVV10": {"on_each_member's_sign": {"agree": 4, "disagree": 0}, "on_each_pair's_order": {"agree": 4, "disagree": 0, "too_close_to_tell": 2}, "mean_difference": 0.372, "mean_absolute_difference_as_percent_of_the_mean_size": 12.6, "mean_absolute_difference_in_changes_between_members_as_percent_of_their_mean_size": 48.1}, "HSE06 against r²SCAN+rVV10": {"on_each_member's_sign": {"agree": 4, "disagree": 0}, "on_each_pair's_order": {"agree": 4, "disagree": 0, "too_close_to_tell": 2}, "mean_difference": 0.105, "mean_absolute_difference_as_percent_of_the_mean_size": 3.6, "mean_absolute_difference_in_changes_between_members_as_percent_of_their_mean_size": 71.6}}}, {"quantity": "the rise of the vacuum level over the slab's inside, in eV", "methods_and_checks": [{"for": ["0.8 per nm², or 1/9 for each (1×1) cell of the unreconstructed face", "1.7 per nm², or 2/9 for each (1×1) cell of the unreconstructed face"], "about": "r²SCAN+rVV10, on the lowest structures that a search on learned potentials and DFT's relaxations found. A mean or a change counts from the starting surface. RPBE, rev-vdW-DF2 and HSE06 are single points on the r²SCAN+rVV10 structures and lattice, and of those only rev-vdW-DF2 has dispersion. The cell keeps the untreated lattice, so a modified layer can be strained. Energies have no zero-point, thermal or spin–orbit terms, and none is a barrier. These values haven't been checked against measurements."}, {"for": ["3.3 per nm², or 4/9 for each (1×1) cell of the unreconstructed face", "5.8 per nm², or 7/9 for each (1×1) cell of the unreconstructed face"], "about": "r²SCAN+rVV10, on the lowest structures that a search on learned potentials and DFT's relaxations found. A mean or a change counts from the starting surface. RPBE, rev-vdW-DF2 and HSE06 are single points on the r²SCAN+rVV10 structures and lattice, and of those only rev-vdW-DF2 has dispersion. The cell keeps the untreated lattice, so a modified layer can be strained. Energies have no zero-point, thermal or spin–orbit terms, and none is a barrier. These values haven't been checked against measurements. A rebuilt layer's shift of levels depends on the structure that its search ended in, which all the methods share. In 76 such layers a second search moved it by a mean 22% (0.24 eV) in r²SCAN+rVV10, and by up to 2 eV, with a change of sign. It moved 78 plain overlayers' shifts by a mean 4%, and seven of those by 0.05 to 0.5 eV."}], "members": [{"member": "0.8 per nm², or 1/9 for each (1×1) cell of the unreconstructed face", "r²SCAN+rVV10": 0.82, "RPBE": 0.82, "rev-vdW-DF2": 0.76, "HSE06": 0.82}, {"member": "1.7 per nm², or 2/9 for each (1×1) cell of the unreconstructed face", "r²SCAN+rVV10": 1.4, "RPBE": 1.39, "rev-vdW-DF2": 1.29, "HSE06": 1.4}, {"member": "3.3 per nm², or 4/9 for each (1×1) cell of the unreconstructed face", "r²SCAN+rVV10": 1.8, "RPBE": 1.77, "rev-vdW-DF2": 1.64, "HSE06": 1.8}, {"member": "5.8 per nm², or 7/9 for each (1×1) cell of the unreconstructed face", "r²SCAN+rVV10": 1.57, "RPBE": 1.59, "rev-vdW-DF2": 1.45, "HSE06": 1.59}], "agreement": {"margin": 0.03, "all methods": {"on_each_member's_sign": {"agree": 4, "disagree": 0}, "on_each_pair's_order": {"agree": 6, "disagree": 0}}, "RPBE against r²SCAN+rVV10": {"on_each_member's_sign": {"agree": 4, "disagree": 0}, "on_each_pair's_order": {"agree": 6, "disagree": 0}, "mean_difference": -0.005, "mean_absolute_difference_as_percent_of_the_mean_size": 1.1, "mean_absolute_difference_in_changes_between_members_as_percent_of_their_mean_size": 5.1}, "rev-vdW-DF2 against r²SCAN+rVV10": {"on_each_member's_sign": {"agree": 4, "disagree": 0}, "on_each_pair's_order": {"agree": 6, "disagree": 0}, "mean_difference": -0.113, "mean_absolute_difference_as_percent_of_the_mean_size": 8.1, "mean_absolute_difference_in_changes_between_members_as_percent_of_their_mean_size": 10.0}, "HSE06 against r²SCAN+rVV10": {"on_each_member's_sign": {"agree": 4, "disagree": 0}, "on_each_pair's_order": {"agree": 6, "disagree": 0}, "mean_difference": 0.005, "mean_absolute_difference_as_percent_of_the_mean_size": 0.4, "mean_absolute_difference_in_changes_between_members_as_percent_of_their_mean_size": 1.9}}}, {"quantity": "the energy to take off LaBr₃(g), in eV", "methods_and_checks": ["r²SCAN+rVV10. Each value is one local removal from the lowest structure that a search found, with ligands from within 5 Å. What stays behind was only relaxed, so a value is an upper bound, and can jump by several eV between members with the atom that was within reach and how well its hole heals. All the methods share those structures, so their agreement doesn't make such a jump a trend in etching. None has been checked against a measurement. RPBE, rev-vdW-DF2 and HSE06 are single points on the r²SCAN+rVV10 structures and lattice, and of those only rev-vdW-DF2 has dispersion. The cell keeps the untreated lattice, so a modified layer can be strained. Energies have no zero-point, thermal or spin–orbit terms, and none is a barrier."], "members": [{"member": "1.7 per nm², or 2/9 for each (1×1) cell of the unreconstructed face", "note": "Bonds cut: 4 La–O and 6 La–Br. It had 2 of its 3 ligands, and took 1 from other atoms.", "r²SCAN+rVV10": 6.76, "RPBE": 3.53, "rev-vdW-DF2": 6.09, "HSE06": 5.22}, {"member": "3.3 per nm², or 4/9 for each (1×1) cell of the unreconstructed face", "note": "Bonds cut: 3 La–O and 6 La–Br. It had 3 of its 3 ligands already.", "r²SCAN+rVV10": 6.39, "RPBE": 3.26, "rev-vdW-DF2": 5.87, "HSE06": 4.89}, {"member": "5.8 per nm², or 7/9 for each (1×1) cell of the unreconstructed face", "note": "Bonds cut: 2 La–O and 8 La–Br. It had 3 of its 3 ligands, but by the net change it left 1 of those behind, and took 1 from other atoms.", "r²SCAN+rVV10": 5.91, "RPBE": 3.16, "rev-vdW-DF2": 5.41, "HSE06": 4.57}], "agreement": {"margin": 0.03, "all methods": {"on_each_member's_sign": {"agree": 3, "disagree": 0}, "on_each_pair's_order": {"agree": 3, "disagree": 0}}, "RPBE against r²SCAN+rVV10": {"on_each_member's_sign": {"agree": 3, "disagree": 0}, "on_each_pair's_order": {"agree": 3, "disagree": 0}, "mean_difference": -3.04, "mean_absolute_difference_as_percent_of_the_mean_size": 47.8, "mean_absolute_difference_in_changes_between_members_as_percent_of_their_mean_size": 56.5}, "rev-vdW-DF2 against r²SCAN+rVV10": {"on_each_member's_sign": {"agree": 3, "disagree": 0}, "on_each_pair's_order": {"agree": 3, "disagree": 0}, "mean_difference": -0.563, "mean_absolute_difference_as_percent_of_the_mean_size": 8.9, "mean_absolute_difference_in_changes_between_members_as_percent_of_their_mean_size": 20.0}, "HSE06 against r²SCAN+rVV10": {"on_each_member's_sign": {"agree": 3, "disagree": 0}, "on_each_pair's_order": {"agree": 3, "disagree": 0}, "mean_difference": -1.46, "mean_absolute_difference_as_percent_of_the_mean_size": 23.0, "mean_absolute_difference_in_changes_between_members_as_percent_of_their_mean_size": 23.5}}}]}